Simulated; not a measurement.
{"property": "how strain changes a point defect's energies", "host": "wurtzite GaN", "formula": "GaN", "defect": "Mn on a site of Ga paired with a vacancy of Ga", "symbol": "Mn_Ga–v_Ga", "method": "Plane-wave PAW DFT, in a supercell of 300 sites with one k-point at Γ, Gaussian smearing of 0.01 eV and no symmetry, at 0 K and without vibrations, dispersion or spin–orbit coupling. Each charge starts from its own lowest site, structure and spin, which a search of many sites, rebonded shapes and random moves had found in r²SCAN and HSE06, without strain and with an older build. HSE06 relaxed the atoms to 0.005 eV/Å without strain, and to 0.01 at each strain of the series. DD-r²SCAN and r²SCAN each moved the atoms again, without strain. Each method has its own lattice and elastic constants, and its cutoff's middle is 510 eV in HSE06, 570 eV in DD-r²SCAN and 570 eV in r²SCAN. DD-r²SCAN is a dielectric-dependent global hybrid on r²SCAN, whose 18.4% of exact exchange is the inverse of r²SCAN's optical permittivity. G₀W₀ gives only the slope of the host's gap, on r²SCAN's orbitals and lattice and among 6×6×2 k-points, and warned that its gap or screening isn't converged. Each relaxed cell was searched for lower electronic states, with an open shell's net spin held. A strained one starts from the unstrained structure and magnetic order, so another form may come lower under strain. Dipoles come from the stress less the perfect supercell's, averaged over the defect's own symmetry. Charged formation energies have Kumagai and Oba's correction, with r²SCAN's static permittivity and its slope in the strain. Their dipoles take the band edge's own slope, in place of the program's estimated offset.", "known_error": "Against measurements, and as a share of their mean size, HSE06 missed the volumes of 12 dopants in Si, Ge, GaAs and diamond by 20% on average, the pressure shifts of 16 levels in Si, Ge, GaAs and InP by 19%, and the traceless dipoles of 6 defects in Si and diamond by 26%, with every clear sign right. Most of those levels' shifts are largely the band's own. No other host was checked, and so no oxide or nitride.", "definitions": "Strain and stress are positive in tension. The conventional cell's a lies along x and its b in the plane of x and y, and tensors are listed as xx, yy, zz, yz, xz and xy. The elastic dipole is minus the formation energy's slope in the strain, with the atoms' chemical potentials fixed. The relaxation volume is that energy's slope in the pressure, where 1 Å³ is 6.24 meV/GPa. It's the crystal's change of volume at a fixed number of sites. An atom's listed neighbours are only its nearest, and may leave out bonds that are over about a tenth longer. So these volumes and the series leave out the new site that a vacancy's atom may take elsewhere, which its formation volume and enthalpy would include. A charged defect's values depend on where its electrons go, and have the Fermi level tied to the valence band's top unless they name the conduction band. Where a strain splits either edge, dipoles and slopes take its mean, while the series takes the highest valence state and the lowest conduction one. Under biaxial strain the crystal is a film on the named plane with a free face, and under uniaxial stress a bar along the named direction with free sides, both by linear elasticity. Slopes are for the printed orientation under each equivalent plane or direction. The series takes at each sign the one that lowers the energy most, as if the defect could turn. Each charge is oriented and turned by itself, so the difference of two charges' printed slopes needn't be a level's. The values hold only for the printed form and its copies under the host's symmetry. Any form on an unlike site or along an unlike bond (basal instead of along c, or the reverse) wasn't strained, though it can lie close in energy and have slopes of the other sign.", "notes": ["At the charge +1: Another spin lay close in the search, so the spin is uncertain.", "At the charge 0: Another spin lay close in the search, so the spin is uncertain.", "At the charge -1: Another spin lay close in the search, so the spin is uncertain.", "By the search it can also take the charge -3, -2 and +2, at which it wasn't strained."], "host_crystal": {"space_group": "P6_3mc", "a_b_c_Å": {"HSE06": [3.185, 3.185, 5.178], "DD-r²SCAN": [3.171, 3.171, 5.157], "r²SCAN": [3.184, 3.184, 5.184]}, "volume_per_atom_Å3": {"HSE06": 11.37, "DD-r²SCAN": 11.23, "r²SCAN": 11.38}, "bulk_modulus_GPa": {"HSE06": 199, "DD-r²SCAN": 209, "r²SCAN": 196}, "elastic_constants_in_HSE06_GPa": {"C11": 368, "C12": 134, "C13": 96, "C33": 402, "C44": 101, "C66": 117}, "band_gap_eV": {"HSE06": 3.22, "DD-r²SCAN": 3.81, "r²SCAN": 2.37}, "gap_under_pressure_meV_per_GPa": {"HSE06": 38.6, "DD-r²SCAN": 37.6, "r²SCAN": 35.7, "G₀W₀": 46.2}, "dipole_to_add_per_unit_charge_for_the_conduction_band_in_HSE06_eV": [5.9, 5.9, 11.2, 0.0, 0.0, 0.0]}, "states": [{"charge": 1, "net_spin_μB": 2, "structure_in_HSE06": {"point_group_within_0.04_Å": "1", "in_words": "One Mn has 1 N at 1.67 Å and 3 N at 1.85 to 1.86 Å, and lies on a site of Ga, which in the perfect crystal has 4 neighbours at a mean 1.95 Å. A site of Ga, which in the perfect crystal has 4 neighbours at a mean 1.95 Å, is empty, with 1 N at 2.01 Å and 3 N at 2.20 to 2.25 Å from its middle. The host's other largest moves are N by 0.36 Å. The largest moments, in μB, are 2.06 on Mn, 0.74 on N and -0.74 on N.", "nearest_atoms_Å": ["Mn 0.00 -0.93 -1.29", "N 0.01 -1.13 0.37", "N 1.50 -1.80 -1.92", "N -1.50 -1.80 -1.92", "N 0.00 0.82 -1.89", "N -1.65 1.89 0.66", "N 1.80 1.97 0.58", "N 0.00 0.94 3.50"]}, "Bader_charges_and_volumes_in_HSE06": "Mn +1.69 e and 8.3 Å³; the perfect host's Ga +1.69 e and 9.1 Å³; the perfect host's N -1.69 e and 13.7 Å³", "elastic_dipole_eV": {"HSE06": [1.5, 5.1, -1.1, 2.0, -0.5, -0.7], "DD-r²SCAN": [1.6, 5.2, -1.4, 2.0, -0.5, -0.7], "r²SCAN": [0.6, 4.7, -1.8, 1.9, -0.5, -0.6]}, "relaxation_volume_Å3": {"HSE06": 1.5, "DD-r²SCAN": 1.4, "r²SCAN": 1.0}, "relaxation_volume_with_the_Fermi_level_at_the_conduction_band_Å3": {"HSE06": 7.6, "DD-r²SCAN": 7.4, "r²SCAN": 6.7}, "slopes_of_the_formation_energy": {"meV_per_%_of_biaxial_strain": {"(0 0 1)": {"HSE06": -71, "DD-r²SCAN": -74, "r²SCAN": -62}}, "meV_per_%_of_strain_under_uniaxial_stress": {"[1 0 0]": {"HSE06": 0, "DD-r²SCAN": -1, "r²SCAN": 7}, "[1 1 0]": {"HSE06": -28, "DD-r²SCAN": -29, "r²SCAN": -28}, "[0 1 0]": {"HSE06": -44, "DD-r²SCAN": -45, "r²SCAN": -41}}}}, {"charge": 0, "net_spin_μB": 5, "structure_in_HSE06": {"point_group_within_0.04_Å": "m", "in_words": "One Mn has 1 N at 1.71 Å and 3 N at 1.92 to 1.98 Å, and lies on a site of Ga, which in the perfect crystal has 4 neighbours at a mean 1.95 Å. A site of Ga, which in the perfect crystal has 4 neighbours at a mean 1.95 Å, is empty, with 1 N at 2.01 Å and 3 N at 2.20 to 2.29 Å from its middle. The host's other largest moves are N by 0.37 Å. The largest moments, in μB, are 3.02 on Mn, 0.74 on N, 0.74 on N and -0.25 on N.", "nearest_atoms_Å": ["Mn 0.00 -0.92 -1.28", "N 0.00 -1.21 0.41", "N 0.00 0.89 -1.92", "N 1.62 -1.84 -1.94", "N -1.62 -1.84 -1.94", "N 0.00 0.94 3.29", "N 1.80 1.96 0.57", "N -1.80 1.96 0.57"]}, "Bader_charges_and_volumes_in_HSE06": "Mn +1.63 e and 9.2 Å³", "elastic_dipole_eV": {"HSE06": [6.3, 4.8, 0.5, 1.0, 0.0, 0.0], "DD-r²SCAN": [6.7, 5.1, 0.8, 0.9, 0.0, 0.0], "r²SCAN": [4.4, 3.7, -1.7, 1.4, 0.0, 0.0]}, "relaxation_volume_Å3": {"HSE06": 3.1, "DD-r²SCAN": 3.2, "r²SCAN": 1.8}, "slopes_of_the_formation_energy": {"meV_per_%_of_biaxial_strain": {"(0 0 1)": {"HSE06": -109, "DD-r²SCAN": -114, "r²SCAN": -90}}, "meV_per_%_of_strain_under_uniaxial_stress": {"[1 0 0]": {"HSE06": -47, "DD-r²SCAN": -50, "r²SCAN": -35}, "[1 1 0], [0 1 0]": {"HSE06": -32, "DD-r²SCAN": -33, "r²SCAN": -28}}}}, {"charge": -1, "net_spin_μB": 2, "structure_in_HSE06": {"point_group_within_0.04_Å": "m", "in_words": "One Mn has 1 N at 1.72 Å and 3 N at 1.90 to 1.99 Å, and lies on a site of Ga, which in the perfect crystal has 4 neighbours at a mean 1.95 Å. A site of Ga, which in the perfect crystal has 4 neighbours at a mean 1.95 Å, is empty, with 4 N at 2.07 to 2.30 Å from its middle. The host's other largest moves are N by 0.37 Å. The largest moments, in μB, are 3.03 on Mn, -0.74 on N and -0.25 on N.", "nearest_atoms_Å": ["Mn -0.79 0.46 -1.28", "N -1.06 0.61 0.41", "N 0.76 -0.44 -1.93", "N -0.78 2.33 -1.94", "N -2.41 -0.48 -1.94", "N 0.78 -2.42 0.63", "N 2.49 0.54 0.63", "N 0.79 -0.46 3.49"]}, "Bader_charges_and_volumes_in_HSE06": "Mn +1.63 e and 9.1 Å³", "elastic_dipole_eV": {"HSE06": [4.2, 6.2, -0.6, -0.7, 1.2, 1.8], "DD-r²SCAN": [4.4, 6.5, -0.5, -0.6, 1.0, 1.8], "r²SCAN": [2.8, 4.9, -1.9, -0.7, 1.3, 1.9]}, "relaxation_volume_Å3": {"HSE06": 2.6, "DD-r²SCAN": 2.6, "r²SCAN": 1.6}, "relaxation_volume_with_the_Fermi_level_at_the_conduction_band_Å3": {"HSE06": -3.6, "DD-r²SCAN": -3.4, "r²SCAN": -4.1}, "slopes_of_the_formation_energy": {"meV_per_%_of_biaxial_strain": {"(0 0 1)": {"HSE06": -107, "DD-r²SCAN": -112, "r²SCAN": -86}}, "meV_per_%_of_strain_under_uniaxial_stress": {"[1 0 0], [0 1 0]": {"HSE06": -23, "DD-r²SCAN": -23, "r²SCAN": -15}, "[1 1 0]": {"HSE06": -63, "DD-r²SCAN": -66, "r²SCAN": -58}}}}], "levels": [{"transition": "(+1/0)", "above_the_valence_band_eV": {"HSE06": 0.99, "DD-r²SCAN": 1.17, "r²SCAN": 0.91}, "growth_of_its_distance_from_the_valence_band_meV_per_GPa": {"HSE06": 10, "DD-r²SCAN": 11, "r²SCAN": 5}, "growth_of_its_distance_from_the_conduction_band_meV_per_GPa": {"HSE06": 28, "DD-r²SCAN": 26, "r²SCAN": 31}}, {"transition": "(0/-1)", "above_the_valence_band_eV": {"HSE06": 1.46, "DD-r²SCAN": 1.74, "r²SCAN": 1.02}, "growth_of_its_distance_from_the_valence_band_meV_per_GPa": {"HSE06": -3, "DD-r²SCAN": -4, "r²SCAN": -1}, "growth_of_its_distance_from_the_conduction_band_meV_per_GPa": {"HSE06": 42, "DD-r²SCAN": 41, "r²SCAN": 37}}], "agreement_of_the_methods": "Each of the defect's volumes and slopes has 3 methods. Of the 17 that aren't close to zero, they agree on every sign, and their range is a median 18% of the largest size. They agree on the order of the charges' volumes.", "series_in_HSE06": {"hydrostatic_pressure": {"volume_change_%": [-1.5, 0.0, 1.5], "pressure_GPa": [3.09, 0.0, -2.88], "band_gap_eV": [3.341, 3.225, 3.11], "charge_+1": {"change_in_formation_energy_meV": [18, 0, -35], "the_same_at_the_conduction_band_meV": [135, 0, -150], "mean_distance_from_Mn_to_its_4_nearest_N_Å": [1.798, 1.806, 1.814], "mean_distance_from_an_empty_site_of_Ga_to_its_neighbours_Å": [2.136, 2.169, 2.202]}, "charge_0": {"change_in_formation_energy_meV": [49, 0, -67], "mean_distance_from_Mn_to_its_2_nearest_N_Å": [1.805, 1.815, 1.826], "mean_distance_from_an_empty_site_of_Ga_to_its_neighbours_Å": [2.142, 2.178, 2.212]}, "charge_-1": {"change_in_formation_energy_meV": [40, 0, -57], "mean_distance_from_Mn_to_its_2_nearest_N_Å": [1.8, 1.809, 1.818], "mean_distance_from_an_empty_site_of_Ga_to_its_neighbours_Å": [2.132, 2.165, 2.198]}, "(+1/0)_above_the_valence_band_eV": [1.021, 0.99, 0.959], "(0/-1)_above_the_valence_band_eV": [1.447, 1.457, 1.466]}, "biaxial_strain_on_(0 0 1)": {"strain_%": [-2.0, -1.0, 0.0, 1.0, 2.0], "stress_GPa": [-9.77, -4.71, 0.0, 4.37, 8.4], "volume_change_per_unit_strain": 1.52, "band_gap_eV": [3.321, 3.282, 3.225, 3.094, 2.944], "rise_of_the_valence_top_beyond_its_mean_slope_meV": [15, 4, 0, 62, 137], "charge_+1": {"change_in_formation_energy_meV": [73, 54, 0, -28, -78], "the_same_at_the_conduction_band_meV": [169, 112, 0, -159, -359], "mean_distance_from_Mn_to_its_4_nearest_N_Å": [1.787, 1.796, 1.806, 1.816, 1.826], "mean_distance_from_an_empty_site_of_Ga_to_its_neighbours_Å": [2.109, 2.139, 2.169, 2.199, 2.229]}, "charge_0": {"change_in_formation_energy_meV": [138, 90, 0, -127, -286], "mean_distance_from_Mn_to_its_2_nearest_N_Å": [1.796, 1.805, 1.815, 1.827, 1.84], "mean_distance_from_an_empty_site_of_Ga_to_its_neighbours_Å": [2.104, 2.141, 2.178, 2.214, 2.249]}, "charge_-1": {"change_in_formation_energy_meV": [133, 87, 0, -184, -411], "mean_distance_from_Mn_to_its_2_nearest_N_Å": [1.792, 1.8, 1.809, 1.819, 1.829], "mean_distance_from_an_empty_site_of_Ga_to_its_neighbours_Å": [2.107, 2.136, 2.165, 2.195, 2.224]}, "(+1/0)_above_the_valence_band_eV": [1.056, 1.026, 0.99, 0.891, 0.782], "(0/-1)_above_the_valence_band_eV": [1.451, 1.454, 1.457, 1.399, 1.332]}, "uniaxial_stress_along_[1 0 0]_unless_another_is_named": {"strain_%": [-1.0, 0.0, 1.0], "stress_GPa": [-3.15, 0.0, 3.02], "volume_change_per_unit_strain": 0.52, "band_gap_eV": [3.206, 3.225, 3.166], "rise_of_the_valence_top_beyond_its_mean_slope_meV": [39, 0, 36], "charge_+1": {"direction": ["[1 0 0]", null, "[0 1 0]"], "change_in_formation_energy_meV": [30, 0, -14], "the_same_at_the_conduction_band_meV": [11, 0, -73], "mean_distance_from_Mn_to_its_4_nearest_N_Å": [1.803, 1.806, 1.809], "mean_distance_from_an_empty_site_of_Ga_to_its_neighbours_Å": [2.159, 2.169, 2.178]}, "charge_0": {"direction": ["[1 1 0]", null, "[1 0 0]"], "change_in_formation_energy_meV": [21, 0, -54], "mean_distance_from_Mn_to_its_2_nearest_N_Å": [1.812, 1.815, 1.817], "mean_distance_from_an_empty_site_of_Ga_to_its_neighbours_Å": [2.165, 2.178, 2.191]}, "charge_-1": {"direction": ["[1 0 0]", null, "[1 1 0]"], "change_in_formation_energy_meV": [-25, 0, -104], "mean_distance_from_Mn_to_its_2_nearest_N_Å": [1.806, 1.809, 1.811], "mean_distance_from_an_empty_site_of_Ga_to_its_neighbours_Å": [2.155, 2.165, 2.175]}, "(+1/0)_above_the_valence_band_eV": [0.982, 0.99, 0.95], "(0/-1)_above_the_valence_band_eV": [1.411, 1.457, 1.406]}}, "run_times": ["HSE06 relaxation and search for lower states of the perfect supercell, in the DFT code (300 atoms): 44 s on one H100.", "HSE06 relaxation and search for lower states, in the DFT code, 3 runs (299 atoms): 79 to 86 s each on one H100.", "HSE06 relaxations and searches for lower states under strain of the perfect supercell, in the DFT code, 5 runs (300 atoms): 83 to 145 s each on one H200.", "HSE06 relaxations and searches for lower states under strain, in the DFT code, 3 runs (299 atoms): 383 to 466 s each on one H100.", "DD-r²SCAN relaxation and search for lower states of the perfect supercell, in the DFT code (300 atoms): 58 s on one H200.", "DD-r²SCAN relaxation and search for lower states, in the DFT code, 3 runs (299 atoms): 123 to 171 s each on one H100.", "r²SCAN relaxation and search for lower states of the perfect supercell, in the DFT code (300 atoms): 103 s on 32 vCPUs (AMD EPYC).", "r²SCAN relaxation and search for lower states, in the DFT code, 3 runs (299 atoms): 535 to 622 s each on 32 vCPUs (AMD EPYC 9755, Intel Xeon 6975P-C)."]}